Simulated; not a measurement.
{"formula": "MoPt6Cu", "space_group": "P4/mmm", "property": "plasma frequency and Fermi velocity", "method": {"name": "r²SCAN", "program": "The DFT code and BoltzTraP2 26.3.1", "known_error": "In our tests on 28 metals, its plasma frequencies missed the measured ones by 13% in the median and were mostly too high, most of all in the magnets Fe and FeSn, at 1.7 and 2.6 times the measured."}, "notes": ["BoltzTraP2 interpolated the bands from 1080 irreducible k-points. The sums over the Fermi surface are at 300 K, without spin–orbit coupling. The plasma frequency is Drude's, unscreened. All electrons are taken to have one mean free path λ, which isn't calculated. Correlations that make electrons heavier are left out."], "caution": "The crystal's structure or ground state is in some doubt; see the notes after the results.", "values": {"plasma_frequency_eV": 3.82, "rms_fermi_velocity_1e5_m_per_s": 3.63, "resistivity_times_mean_free_path_1e-16_ohm_m2": 13.7, "lowest_plasma_frequency_eV": 3.45, "highest_plasma_frequency_eV": 3.99, "resistivity_times_mean_free_path_along_best_axis_1e-16_ohm_m2": 12.8, "resistivity_times_mean_free_path_along_worst_axis_1e-16_ohm_m2": 16.1}, "structure": {"cell": {"a": 5.532, "c": 3.872}, "sites": [["Mo", "1a", 0, 0, 0], ["Pt", "2f", 0, 0.5, 0], ["Pt", "4k", 0.2468, 0.2468, 0.5], ["Cu", "1c", 0.5, 0.5, 0]], "relaxed_in": "r²SCAN", "starting_structure": "a guess, made by putting other elements into another crystal's structure, and relaxing or resizing it with learned potentials"}, "ground_state": {"method": "r²SCAN", "program": "dft", "energy_above_hull_meV_per_atom": 0, "magnetic_order": "none"}, "notes_on_the_results": {"notes": ["The plasma frequency is 3.99 eV in the ab plane and 3.45 along c, with a root mean square of 3.82. On their own k-mesh, these sums have 0.63 states per eV and atom at the Fermi level.", "The resistivity times λ is 12.8 × 10⁻¹⁶ Ω m² in the ab plane and 16.1 along c, with a harmonic mean of 13.7.", "The remaining notes are on the crystal's structure and ground state.", "Learned potentials relaxed some other structures of this formula and put them higher, and DFT didn't calculate them, so one may still be lower."]}, "run_times": {"this_property": ["r²SCAN single point with band energies, 2 runs (8 atoms, 350 k-points): 16 s (bands at 70 k-points) and 18 s (bands at 180 k-points) on 4 vCPUs (AMD EPYC).", "r²SCAN single point with band energies, 5 runs (8 atoms, 350 k-points): from 11 s (bands at 420 k-points) to 20 s (bands at 1,080 k-points) on 16 vCPUs (AMD EPYC), summing to 68 s.", "BoltzTraP2, band interpolation and Boltzmann transport, 4 runs (8 atoms, 10 bands): from 4 s (70 irreducible k-points) to 22 s (1,080 irreducible k-points) on 4 vCPUs (AMD EPYC), summing to 43 s.", "Together these used 23 vCPU-minutes."]}}